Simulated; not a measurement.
{"title": "Diffusion of F through TiSi, as an interstitial", "series": ["F in silicides, between the sites", "Light impurities in TiSi, between the sites"], "method": "Plane-wave PAW DFT in VASP 6.6.1, in a neutral periodic cell of the ideal crystal, of fixed size, with no spin–orbit coupling. The supercells have no spin, though PBEsol tested the guest's main structures for a moment. The learned potentials PET-MAD-S 1.6 and PET-OMat-S 1.0 proposed structures and shaped the optimiser's steps, and give none of the values. r²SCAN relaxed them with quicker settings: a coarse 2×2×2 k-mesh, a smearing of 0.2 eV, a cutoff of 400 eV, and softer PAW datasets, some with fewer semicore shells. Those also gave the guest's force constants, by central differences with the host held still. Its final energies are single points at 500 eV, with the recommended or harder datasets, on a 5×5×5 mesh in the coarse mesh's density (Harris's energy), extrapolated from a smearing of 0.1 eV to none. For those each structure was given any symmetry that it had within 0.1 Å, and stretched to those datasets' lattice, which was relaxed at 800 eV. r²SCAN+rVV10, PBEsol and RPBE gave single points at those structures on the coarse mesh, stretched to each one's own lattice (for r²SCAN+rVV10 only to first order, by the pressure), and take r²SCAN's correction for the mesh and its force constants. Each relaxed its own gases and elements.", "search": "Between them the potentials found 15 forms and tried 67 paths. r²SCAN's runs on those that could matter numbered 15 for single points, 1 for relaxations and 2 for searches for saddles. Each new saddle that converged was followed down to its ends. Twenty random cases were searched again, harder and from another seed but with the same potentials. They gave no path that was over 0.02 eV (1%) lower. The guest may push out a host atom that stays near, but the crystal has no other defect. In a real film, grain boundaries are often much faster than the lattice.", "definitions": "A migration barrier is the highest saddle of the lowest path found on which the guest can travel without end in those directions, over its lowest form. Directions are on the conventional cell's three axes. The diffusivity is a lone interstitial's, from harmonic transition-state theory for each hop found, summed over the crystal's network of them. It counts only the guest's own vibrations, and leaves out the host's, tunnelling, recrossing, expansion, melting and changes of phase. The theory fails where a barrier is under a few kT, and an error of 0.1 eV is 0.75 decades at 400 °C. The activation energy and D₀ are those of the tangent to ln D against 1/kT. The permeability is the interstitials' steady flux times a film's thickness, with 1 bar of each named gas on one side and no guest on the other. It assumes a dilute solution, surfaces in equilibrium with the gases, and that no compound of the guest forms, so under a reactive gas it's only a coefficient, to be scaled down to the guest's real activity. A relaxation volume is the defect's swelling of the crystal at a fixed shape: the rise in the cell's pressure times its volume, over the bulk modulus for an even scaling of the perfect crystal. A free crystal's can differ much where the crystal is anisotropic or its atoms shift under pressure, and a small one even in sign. The strain energy is roughly what the even swelling would release, and hasn't been taken off.", "known_errors": "We found no sound measurement for this sort of guest and host, so these values are unchecked. In tests, a still finer mesh moved barriers by up to 0.04 eV (3%) in eight cases, harder datasets at 600 eV by up to 0.01 eV (1%) in six, and a self-consistent density by as much in five. The fine mesh's own correction can be 0.2 eV (about 10%), so the path that the coarse one chose may not be quite the lowest. The cell's size wasn't tested. Relaxation volumes come from the coarse mesh, and were up to 12% off for five interstitials, and probably about 20% for copper's vacancy, though one doubtful test gave 50%. A hop that seemed to lie well under the highest had only one single point, which can miss its top.", "host": {"name": "TiSi", "structure": "FeB type", "space_group": "Pnma (62)", "r²SCAN lattice constants, Å": [6.513, 3.634, 4.994], "r²SCAN bulk modulus, under a uniform stretch with no relaxation, GPa": 155, "supercell": "96 sites, about 12 Å or more from their images", "formation energy, eV per atom": {"r²SCAN": -0.8, "r²SCAN+rVV10": -0.82, "PBEsol": -0.85, "RPBE": -0.74}, "r²SCAN mean Bader charges, e": {"Ti": 1.23, "Si": -1.23}}, "traps": "In r²SCAN, the Si vacancy binds this guest by 3.58 eV. In r²SCAN, the Ti vacancy binds this guest by 1.44 eV. With vacancies in equilibrium, r²SCAN has at most about 10^-6 of the guests as interstitials at 400 °C. So a measured diffusivity would be that much lower, unless the guest moves faster with vacancies, which wasn't calculated. Such traps lower the effective diffusivity, but not the steady permeation by interstitials.", "values": {"migration barrier along [0 1 0], eV": {"static": {"r²SCAN": 0.79, "r²SCAN+rVV10": 0.83, "PBEsol": 0.84, "RPBE": 0.71}, "with zero-point energies": {"r²SCAN": 0.78, "r²SCAN+rVV10": 0.81, "PBEsol": 0.83, "RPBE": 0.7}}, "migration barrier in all three dimensions, eV": {"static": {"r²SCAN": 1.55, "r²SCAN+rVV10": 1.58, "PBEsol": 1.55, "RPBE": 1.39}, "with zero-point energies": {"r²SCAN": 1.54, "r²SCAN+rVV10": 1.57, "PBEsol": 1.54, "RPBE": 1.37}}, "agreement": "r²SCAN, r²SCAN+rVV10, PBEsol and RPBE put the lowest static barrier from 0.71 to 0.84 eV, a spread of 16% of r²SCAN's value.", "diffusivity in the fastest direction": {"direction, in r²SCAN at 400 °C": "along [0 1 0]", "log₁₀ D, with D in m²/s": {"100 °C": {"r²SCAN": -17.1, "r²SCAN+rVV10": -17.5, "PBEsol": -17.7, "RPBE": -16.0}, "400 °C": {"r²SCAN": -12.3, "r²SCAN+rVV10": -12.5, "PBEsol": -12.7, "RPBE": -11.7}, "800 °C": {"r²SCAN": -10.1, "r²SCAN+rVV10": -10.2, "PBEsol": -10.3, "RPBE": -9.7}}, "activation energy at 400 °C, eV": {"r²SCAN": 0.79, "r²SCAN+rVV10": 0.83, "PBEsol": 0.84, "RPBE": 0.71}, "log₁₀ D₀ at 400 °C, with D₀ in m²/s": {"r²SCAN": -6.3, "r²SCAN+rVV10": -6.3, "PBEsol": -6.3, "RPBE": -6.3}}, "diffusivity in the slowest direction": {"direction, in r²SCAN at 400 °C": "along [0 0 1]", "log₁₀ D, with D in m²/s": {"100 °C": {"r²SCAN": -27.0, "r²SCAN+rVV10": -27.4, "PBEsol": -27.0, "RPBE": -24.7}, "400 °C": {"r²SCAN": -17.6, "r²SCAN+rVV10": -17.9, "PBEsol": -17.6, "RPBE": -16.4}, "800 °C": {"r²SCAN": -13.3, "r²SCAN+rVV10": -13.5, "PBEsol": -13.3, "RPBE": -12.6}}, "activation energy at 400 °C, eV": {"r²SCAN": 1.55, "r²SCAN+rVV10": 1.58, "PBEsol": 1.55, "RPBE": 1.38}, "log₁₀ D₀ at 400 °C, with D₀ in m²/s": {"r²SCAN": -6.1, "r²SCAN+rVV10": -6.1, "PBEsol": -6.1, "RPBE": -6.1}}, "log₁₀ of the permeability in the fastest direction, in atoms m⁻¹ s⁻¹": {"under F₂": {"100 °C": {"r²SCAN": 14.3, "r²SCAN+rVV10": 15.0, "PBEsol": 11.7, "RPBE": 8.6}, "400 °C": {"r²SCAN": 15.9, "r²SCAN+rVV10": 16.2, "PBEsol": 14.4, "RPBE": 12.7}, "800 °C": {"r²SCAN": 16.6, "r²SCAN+rVV10": 16.9, "PBEsol": 15.7, "RPBE": 14.6}}, "under HF and H₂": {"100 °C": {"r²SCAN": -23.1, "r²SCAN+rVV10": -22.4, "PBEsol": -25.4, "RPBE": -27.1}, "400 °C": {"r²SCAN": -5.0, "r²SCAN+rVV10": -4.6, "PBEsol": -6.3, "RPBE": -7.3}, "800 °C": {"r²SCAN": 3.4, "r²SCAN+rVV10": 3.7, "PBEsol": 2.6, "RPBE": 2.0}}}}, "the lowest form, in r²SCAN": {"form": "The guest lies 2.03 Å from the nearest site, which is one of Ti.", "guest's nearest atoms' distances, Å": {"Ti": [2.1, 2.11, 2.13, 2.13], "Si": [2.51, 2.53, 2.56, 2.56]}, "guest's Bader charge, e": -0.89, "guest's Bader volume, Å³": 8.3, "quanta of the guest's vibrations, meV": [44, 45, 49], "relaxation volume, Å³": 10.1, "strain energy of the fixed cell, eV": 0.04, "atoms around the guest (x y z from it, Å)": "Ti 2.07 0.00 0.38; Ti -1.32 0.00 1.64; Ti -0.31 1.88 -0.94; Ti -0.31 -1.88 -0.94; Si 1.19 0.00 -2.21; Si -2.29 0.00 -1.09; Si 0.61 1.89 1.61; Si 0.61 -1.89 1.61; Si 1.14 0.00 2.95; Si -2.71 1.81 0.43; Si -2.71 -1.81 0.43"}, "the highest saddle for travel along [0 1 0], in r²SCAN": {"on a hop in which": "the guest moves 1.59 Å", "form": "The guest lies 1.42 Å from the nearest site, which is one of Si.", "guest's nearest atoms' distances, Å": {"Si": [1.73], "Ti": [1.99, 2.03]}, "guest's Bader charge, e": -0.98, "guest's Bader volume, Å³": 9.2, "quanta of the guest's vibrations across the path, meV": [55, 63], "relaxation volume, Å³": 13.5, "strain energy of the fixed cell, eV": 0.06, "atoms around the guest (x y z from it, Å)": "Si -0.27 -0.66 1.58; Ti -1.31 -0.58 -1.39; Ti 1.35 1.51 0.16; Si 0.35 1.32 -2.32; Ti 1.22 -2.43 0.21; Ti -2.14 1.32 1.43; Si 2.99 -0.51 0.25; Si 0.34 1.30 2.74; Si 0.36 -2.32 -2.25; Ti 2.19 -0.50 -2.36; Si -0.27 3.10 1.29; Ti -2.07 -2.36 1.39; Si -2.96 1.32 -1.20; Ti 2.14 -0.54 2.67"}, "the highest saddle for travel in all three dimensions, in r²SCAN": {"on a hop in which": "the guest moves 1.67 Å", "form": "The guest lies 1.37 Å from the nearest site, which is one of Si.", "guest's nearest atoms' distances, Å": {"Si": [1.73], "Ti": [2.02, 2.03]}, "guest's Bader charge, e": -1.0, "guest's Bader volume, Å³": 9.0, "quanta of the guest's vibrations across the path, meV": [55, 57], "relaxation volume, Å³": 14.5, "strain energy of the fixed cell, eV": 0.07, "atoms around the guest (x y z from it, Å)": "Si 1.38 -0.58 0.86; Ti 0.16 -0.54 -1.94; Ti -0.91 1.58 0.89; Si -2.37 -0.50 -0.38; Ti -0.76 -2.35 0.79; Si -1.68 1.36 -1.81; Ti 2.60 1.36 -0.44; Si 1.66 1.34 2.15; Ti 0.24 -0.49 3.29; Si -1.65 -2.30 -1.79; Si 1.09 3.14 0.68; Ti 2.53 -2.32 -0.45"}, "path": {"about": "These hops can be repeated without end, with any steps between forms that differ by under 0.35 Å, which are taken to have no barrier and aren't listed. Energies here are r²SCAN's with the quicker settings, which can be 0.1 eV or more off, over form A, which is the lowest. A form with no energy wasn't fully relaxed in DFT, and its shape may be a learned potential's.", "forms": {"A": {"energy, eV": 0.0, "form": "The guest lies 2.03 Å from the nearest site, which is one of Ti.", "guest's nearest atoms' distances, Å": {"Ti": [2.1, 2.11, 2.13, 2.13], "Si": [2.51, 2.53, 2.56, 2.56]}}, "B": {"energy, eV": null, "form": "The guest lies 1.6 Å from the nearest site, which is one of Si.", "guest's nearest atoms' distances, Å": {"Si": [1.84], "Ti": [2.05, 2.09, 2.12]}}, "C": {"energy, eV": null, "form": "The guest lies 1.57 Å from the nearest site, which is one of Si.", "guest's nearest atoms' distances, Å": {"Si": [1.84], "Ti": [2.05, 2.13, 2.13]}}}, "hops": [{"from": "A", "to": "B", "top, eV": null, "note": "No saddle was shown to join these forms. The path is a learned potential's or a straight one, which DFT checked only by single points."}, {"from": "B", "to": "C", "in which": "the guest moves 1.59 Å", "top, eV": 0.82}, {"from": "C", "to": "B", "in which": "the guest moves 1.59 Å", "top, eV": 0.82}, {"from": "B", "to": "A", "top, eV": null, "note": "No saddle was shown to join these forms. The path is a learned potential's or a straight one, which DFT checked only by single points."}]}, "run_times": ["a perfect crystal, relaxed in r²SCAN in VASP, 4 runs (2 to 8 atoms): 74 to 1,187 s each on 32 vCPUs (AMD EPYC, Intel Xeon).", "a perfect crystal, relaxed in PBEsol in VASP, 3 runs (2 to 8 atoms): 35 to 664 s each on 32 vCPUs (AMD EPYC).", "a perfect crystal, relaxed in RPBE in VASP, 3 runs (2 to 8 atoms): 33 to 858 s each on 32 vCPUs (AMD EPYC, Intel Xeon).", "a perfect crystal, relaxed in r²SCAN+rVV10 in VASP, 3 runs (2 to 8 atoms): 77 to 810 s each on 32 vCPUs (AMD EPYC, Intel Xeon).", "a reference gas, relaxed in r²SCAN in VASP, with its vibrations, 3 runs (2 atoms): 197 to 355 s each on 16 vCPUs (AMD EPYC, Intel Xeon).", "a reference gas, relaxed in PBEsol in VASP, with its vibrations, 3 runs (2 atoms): 142 to 195 s each on 16 vCPUs (AMD EPYC, Intel Xeon).", "a reference gas, relaxed in RPBE in VASP, with its vibrations, 3 runs (2 atoms): 90 to 153 s each on 16 vCPUs (AMD EPYC).", "a reference gas, relaxed in r²SCAN+rVV10 in VASP, with its vibrations, 3 runs (2 atoms): 550 to 829 s each on 16 vCPUs (AMD EPYC).", "single points in r²SCAN and r²SCAN+rVV10 in VASP, with Bader charges by critic2, and r²SCAN's levels on the fine mesh, 4 runs (96 to 97 atoms): 2,287 to 10,948 s each on 32 vCPUs (AMD EPYC, Intel Xeon).", "a PBEsol single point in VASP, on the coarse mesh, 4 runs (96 to 97 atoms): 474 to 758 s each on 16 vCPUs (AMD EPYC, Intel Xeon).", "a RPBE single point in VASP, on the coarse mesh, 4 runs (96 to 97 atoms): 429 to 718 s each on 16 vCPUs (AMD EPYC).", "a search for forms and paths with the learned potential PET-MAD-S 1.6, which only proposes structures (97 atoms): 594 s on 8 vCPUs (Intel Xeon).", "a search for forms and paths with the learned potential PET-OMat-S 1.0, which only proposes structures (97 atoms): 369 s on 8 vCPUs (AMD EPYC).", "the choice of the next runs, with any further paths from the learned potential PET-MAD-S 1.6, 4 runs: 2 to 261 s each on 4 vCPUs (AMD EPYC).", "a r²SCAN single point in VASP, to screen a proposed structure, 15 runs (97 atoms): 337 to 888 s each on 16 vCPUs (AMD EPYC, Intel Xeon).", "a r²SCAN relaxation in VASP, with the guest's force constants (97 atoms): 1,360 s on 32 vCPUs (Intel Xeon).", "a r²SCAN search for a saddle in VASP, with the guest's force constants and a descent to its ends, 2 runs (97 atoms): 3,708 to 5,200 s each on 32 vCPUs (AMD EPYC).", "PBEsol single points in VASP, with and without spin, 2 runs (97 atoms): 852 to 925 s each on 16 vCPUs (Intel Xeon)."]}